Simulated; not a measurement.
{"formula": "CsP2AtO8", "space_group": "C2/m", "property": "effective masses", "method": {"name": "r²SCAN without spin–orbit coupling or phonons, as the bare bands' conductivity masses, averaged over each edge's carriers at 300 K", "program": "The DFT code and BoltzTraP2 26.3.1"}, "notes": ["A carrier's mass is the harmonic mean over directions.", "The distance to the next band is the least at one k-point, among the states within 0.1 eV of the edge.", "Spin–orbit coupling on its heavy atoms can change the masses markedly.", "Values are capped at 50 mₑ. A heavier mass is only rough, and the interpolation's noise can make it far too light.", "Coordinates of k are in the reciprocal axes of the conventional cell.", "The remaining notes are on the crystal's structure and ground state.", "Nearly all the compounds of At from which the hull is built are copies of like elements' compounds, so a missing competing phase is likelier than usual.", "Spin–orbit coupling, left out unless a result names it, is strong in At. In our r²SCAN tests it raised four astatides' formation energies by 0.2 eV per At atom, lowered KAtF₄'s by as much, and narrowed the astatides' gaps by up to 0.9 eV.", "The gap in r²SCAN is typically 20 to 30% too narrow, by our tests.", "With spin–orbit coupling a gap in r²SCAN is usually too narrow, so it needn't be nearer the real one than the gap without."], "caution": "Some of these results are doubtful; see the notes after them.", "structure": {"cell": {"a": 8.474, "b": 5.417, "c": 9.023, "beta": 95.99}, "sites": [["Cs", "2a", 0, 0, 0], ["P", "4i", 0.3754, 0, 0.6923], ["At", "2c", 0, 0, 0.5], ["O", "4i", 0.2502, 0, 0.5518], ["O", "4i", 0.3134, 0, 0.8394], ["O", "8j", 0.0173, 0.2682, 0.3273]], "relaxed_in": "r²SCAN", "starting_structure": "a guess, made by putting other elements into another crystal's structure, with its cell estimated from like compounds, by learned potentials and a fit to DFT's volumes"}, "values": {"electron_mass_mₑ": 1.1, "electron_masses_by_direction_mₑ": {"along b": 0.39, "at 11° from a": 20, "at 11° from the normal to the ab plane": "over 50"}, "electron_density_of_states_mass_mₑ": 5.3, "effective_density_of_conduction_states_at_300_K_per_cm3": 3.1e+20, "conduction_bottom_at": "zone-boundary point k = (1, 0, −0.5)", "distance_to_the_next_conduction_band_eV": 0.27, "hole_mass_mₑ": 3.7, "hole_masses_by_direction_mₑ": {"at 17° from [10−1]": 2.7, "at 13° from [101]": 4.5, "along b": 4.6}, "hole_density_of_states_mass_mₑ": 5.4, "effective_density_of_valence_states_at_300_K_per_cm3": 3.1e+20, "valence_top_at": "near k = (0, 0.32, 0.5)", "distance_to_the_next_valence_band_eV": 0.16}, "ground_state": {"method": "r²SCAN", "program": "dft", "energy_above_hull_meV_per_atom": 0, "magnetic_order": "none"}, "notes_on_the_results": {"notes": ["Electrons, whose edge lies at the zone-boundary point k = (1, 0, −0.5): 0.39 mₑ along b, 19.9 at 11° from a and 67 at 11° from the normal to the ab plane, with a harmonic mean of 1.13. Their density-of-states mass, with all bands and valleys, is 5.34 mₑ. At the edge's own wavevector, the next band lies 0.87 eV higher. Among the states within 0.1 eV of the edge, that vertical distance falls to about 0.27 eV."], "on_the_method": {"known_error": "We have no test on bands as narrow as its holes', whose masses depend strongly on the functional, and whose real carriers often hop as small polarons."}}, "run_times": {"this_property": ["r²SCAN single point with band energies, 2 runs (12 atoms, 50 k-points): 12 s (bands at 1 k-point) and 27 s (bands at 78 k-points) on 4 vCPUs (Intel Xeon).", "r²SCAN single point with band energies, 4 runs (12 atoms, 50 k-points): from 9 s (bands at 299 k-points) to 19 s (bands at 320 k-points) on 16 vCPUs, summing to 59 s.", "BoltzTraP2, band interpolation and Boltzmann transport (12 atoms, 5 bands, 589 irreducible k-points): 9 s on 4 vCPUs (AMD EPYC).", "Together these used 19 vCPU-minutes."]}}